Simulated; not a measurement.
{"series": "The (0001) films of Cu2Al3 (D513) with both faces ending in Al that, as cut, lies 0.95 Å above the next layer, of Cu", "what_changes": "the thickness", "about": "These values are gathered from the members' own records, and the series may have further members that aren't given here. A pair of members is compared in the methods that have both. The methods disagree on it if two put it in opposite orders, each by more than any stated margin, and it's otherwise too close to tell if one is within that margin. Signs are counted likewise. A percentage is null where the mean size is within the margin. Agreement between methods doesn't show that they're right.", "quantities": [{"quantity": "the ballistic conductance per area along [11-20], in 1/(fΩ m²)", "methods_and_checks": ["Plane-wave DFT in VASP, for perfect, free-standing cuts through the crystal, relaxed in r²SCAN in their shortest repeat, and scaled to each other method's lattice. Sizes are nominal. The ballistic conductance counts the open channels at 300 K, and isn't a resistivity. It hasn't been checked against measurements."], "members": [{"member": "0.50 nm, of Al3Cu2", "r²SCAN": 1.15, "PBEsol": 1.13, "RPBE": 1.02}, {"member": "1.00 nm, of Al6Cu4", "r²SCAN": 0.776, "PBEsol": 0.814, "RPBE": 0.811}, {"member": "2.00 nm, of Al12Cu8", "note": "It has moments in r²SCAN, unlike the bulk in these runs. r²SCAN tends to overestimate a metal's moments, so they may be too large or spurious. Only r²SCAN's values are of a state with spin, as the other methods' final runs have none, which is part of their spread. In r²SCAN two starts ended in different states of the spins, and this is the lowest that we found.", "r²SCAN": 0.587, "PBEsol": 0.614, "RPBE": 0.623}, {"member": "2.99 nm, of Al18Cu12", "note": "It has moments in r²SCAN, unlike the bulk in these runs. r²SCAN tends to overestimate a metal's moments, so they may be too large or spurious. Only r²SCAN's values are of a state with spin, as the other methods' final runs have none, which is part of their spread. In r²SCAN two starts ended in different states of the spins, and this is the lowest that we found.", "r²SCAN": 0.55, "PBEsol": 0.626, "RPBE": 0.611}], "agreement": {"margin": 0.02, "all methods": {"on_each_member's_sign": {"agree": 4, "disagree": 0}, "on_each_pair's_order": {"agree": 5, "disagree": 0, "too_close_to_tell": 1}}, "PBEsol against r²SCAN": {"on_each_member's_sign": {"agree": 4, "disagree": 0}, "on_each_pair's_order": {"agree": 5, "disagree": 0, "too_close_to_tell": 1}, "mean_difference": 0.0302, "mean_absolute_difference_as_percent_of_the_mean_size": 5.3, "mean_absolute_difference_in_changes_between_members_as_percent_of_their_mean_size": 15.0}, "RPBE against r²SCAN": {"on_each_member's_sign": {"agree": 4, "disagree": 0}, "on_each_pair's_order": {"agree": 5, "disagree": 0, "too_close_to_tell": 1}, "mean_difference": 0.0005, "mean_absolute_difference_as_percent_of_the_mean_size": 8.6, "mean_absolute_difference_in_changes_between_members_as_percent_of_their_mean_size": 28.9}}}, {"quantity": "the ballistic conductance per area along [1-100], in 1/(fΩ m²)", "methods_and_checks": ["Plane-wave DFT in VASP, for perfect, free-standing cuts through the crystal, relaxed in r²SCAN in their shortest repeat, and scaled to each other method's lattice. Sizes are nominal. The ballistic conductance counts the open channels at 300 K, and isn't a resistivity. It hasn't been checked against measurements."], "members": [{"member": "0.50 nm, of Al3Cu2", "r²SCAN": 1.15, "PBEsol": 1.14, "RPBE": 1.04}, {"member": "1.00 nm, of Al6Cu4", "r²SCAN": 0.769, "PBEsol": 0.811, "RPBE": 0.816}, {"member": "2.00 nm, of Al12Cu8", "note": "It has moments in r²SCAN, unlike the bulk in these runs. r²SCAN tends to overestimate a metal's moments, so they may be too large or spurious. Only r²SCAN's values are of a state with spin, as the other methods' final runs have none, which is part of their spread. In r²SCAN two starts ended in different states of the spins, and this is the lowest that we found.", "r²SCAN": 0.587, "PBEsol": 0.612, "RPBE": 0.618}, {"member": "2.99 nm, of Al18Cu12", "note": "It has moments in r²SCAN, unlike the bulk in these runs. r²SCAN tends to overestimate a metal's moments, so they may be too large or spurious. Only r²SCAN's values are of a state with spin, as the other methods' final runs have none, which is part of their spread. In r²SCAN two starts ended in different states of the spins, and this is the lowest that we found.", "r²SCAN": 0.549, "PBEsol": 0.619, "RPBE": 0.609}], "agreement": {"margin": 0.02, "all methods": {"on_each_member's_sign": {"agree": 4, "disagree": 0}, "on_each_pair's_order": {"agree": 5, "disagree": 0, "too_close_to_tell": 1}}, "PBEsol against r²SCAN": {"on_each_member's_sign": {"agree": 4, "disagree": 0}, "on_each_pair's_order": {"agree": 5, "disagree": 0, "too_close_to_tell": 1}, "mean_difference": 0.0318, "mean_absolute_difference_as_percent_of_the_mean_size": 4.8, "mean_absolute_difference_in_changes_between_members_as_percent_of_their_mean_size": 12.9}, "RPBE against r²SCAN": {"on_each_member's_sign": {"agree": 4, "disagree": 0}, "on_each_pair's_order": {"agree": 5, "disagree": 0, "too_close_to_tell": 1}, "mean_difference": 0.007, "mean_absolute_difference_as_percent_of_the_mean_size": 8.1, "mean_absolute_difference_in_changes_between_members_as_percent_of_their_mean_size": 26.5}}}, {"quantity": "the excess energy over the bulk and any surplus element, for the nominal surface, as a mean of both faces, in J/m²", "methods_and_checks": ["Plane-wave DFT in VASP, for perfect, free-standing cuts through the crystal, relaxed in r²SCAN in their shortest repeat, and scaled to each other method's lattice. Sizes are nominal. The ballistic conductance counts the open channels at 300 K, and isn't a resistivity. It hasn't been checked against measurements."], "members": [{"member": "0.50 nm, of Al3Cu2", "r²SCAN": 1.31, "PBEsol": 1.3, "RPBE": 1.0}, {"member": "1.00 nm, of Al6Cu4", "r²SCAN": 1.39, "PBEsol": 1.37, "RPBE": 1.08}, {"member": "2.00 nm, of Al12Cu8", "note": "It has moments in r²SCAN, unlike the bulk in these runs. r²SCAN tends to overestimate a metal's moments, so they may be too large or spurious. Only r²SCAN's values are of a state with spin, as the other methods' final runs have none, which is part of their spread. In r²SCAN two starts ended in different states of the spins, and this is the lowest that we found.", "r²SCAN": 1.34, "PBEsol": 1.32, "RPBE": 1.02}, {"member": "2.99 nm, of Al18Cu12", "note": "It has moments in r²SCAN, unlike the bulk in these runs. r²SCAN tends to overestimate a metal's moments, so they may be too large or spurious. Only r²SCAN's values are of a state with spin, as the other methods' final runs have none, which is part of their spread. In r²SCAN two starts ended in different states of the spins, and this is the lowest that we found.", "r²SCAN": 1.35, "PBEsol": 1.33, "RPBE": 1.03}], "agreement": {"margin": 0.03, "all methods": {"on_each_member's_sign": {"agree": 4, "disagree": 0}, "on_each_pair's_order": {"agree": 3, "disagree": 0, "too_close_to_tell": 3}}, "PBEsol against r²SCAN": {"on_each_member's_sign": {"agree": 4, "disagree": 0}, "on_each_pair's_order": {"agree": 3, "disagree": 0, "too_close_to_tell": 3}, "mean_difference": -0.0175, "mean_absolute_difference_as_percent_of_the_mean_size": 1.3, "mean_absolute_difference_in_changes_between_members_as_percent_of_their_mean_size": 12.0}, "RPBE against r²SCAN": {"on_each_member's_sign": {"agree": 4, "disagree": 0}, "on_each_pair's_order": {"agree": 3, "disagree": 0, "too_close_to_tell": 3}, "mean_difference": -0.315, "mean_absolute_difference_as_percent_of_the_mean_size": 23.4, "mean_absolute_difference_in_changes_between_members_as_percent_of_their_mean_size": 16.0}}}]}